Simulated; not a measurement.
{"formula": "CaBi2Al2O7", "space_group": "R32", "property": "orbital make-up of the electronic states", "method": {"name": "r²SCAN, with Löwdin's projections of the states", "program": "our DFT code", "known_error": "In our tests on 61 crystals, our DFT code and VASP agreed within 0.05 eV on a centre and 1 point on a share nine times in ten, but another choice of orbitals often changes a share by 10 to 60% of itself, and typically moves a centre by 0.1 eV, or by 0.3 for an early metal's d and 0.7 for a metal's p."}, "notes": ["Our DFT code projects the states on free atoms' orbitals, made orthogonal by Löwdin's method, and our own script averages over energy, so counts and shares are approximate.", "A shell's centre is the mean energy of the middle 80% of its filled states, over all its element's atoms, and its marks are the means around their 10% and 90% points. Its count includes its share of the bonds, so a formally empty shell has one too.", "What a shell has below the lowest energy that is counted, as in the 2s bands of N, O and F, is left out, so its count can be short.", "Energies are from the valence-band top, and states are counted down to −12 eV, or −17 for Bi 6s. A shell may have gaps between its marks, so its centre is a mean and needn't be a level. Weight in a distant band can pull a mark far out, and the centre too.", "The shares of the highest filled and the lowest empty state are means over any states that are degenerate with them. Those within 0.3 eV can differ, since a flatter band nearby can outweigh that state.", "The rest of the states lies in shells that aren't named, such as most elements' outer s, or in no orbital, as between the atoms. Most metals' empty p shells aren't projected on, so their neighbours' counts and shares take in part of that weight.", "The empty d shell of Ca is projected on for the shares, and not for the counts.", "The d shell of Ca is wide enough to take in part of the neighbours' states, so its weight in the filled states can be too high.", "These states are calculated without spin–orbit coupling, which would split Bi 6p.", "The remaining notes are on the crystal's structure and ground state.", "With spin–orbit coupling a gap in r²SCAN is usually too narrow, so it needn't be nearer the real one than the gap without."], "values": {"filled_shells": {"Al 3p": {"electrons_per_atom": 0.7, "centre_eV": -2.94, "lower_mark_eV": -5.7, "upper_mark_eV": -1.2}, "Bi 6s": {"electrons_per_atom": 1.6, "centre_eV": -7.76, "lower_mark_eV": -8.9, "upper_mark_eV": -0.8}, "Bi 6p": {"electrons_per_atom": 1.5, "centre_eV": -2.8, "lower_mark_eV": -4.0, "upper_mark_eV": -0.7}, "O 2p": {"electrons_per_atom": 5.1, "centre_eV": -1.87, "lower_mark_eV": -4.1, "upper_mark_eV": -0.3}}, "shares_within_0.3_eV_of_the_valence_band_top_percent": {"O 2p": 87, "Bi 6s": 5, "Bi 6p": 4, "Al 3p": 1, "Ca 3d": 1, "the rest": 2}, "shares_within_0.3_eV_of_the_conduction_band_bottom_percent": {"Bi 6p": 60, "O 2p": 20, "Ca 3d": 3, "Al 3p": 3, "the rest": 14}, "shares_of_the_highest_filled_state_percent": {"O 2p": 88, "Bi 6s": 5, "Bi 6p": 4, "Ca 3d": 1, "Al 3p": 1, "the rest": 2}, "shares_of_the_lowest_empty_state_percent": {"Bi 6p": 60, "O 2p": 19, "Ca 3d": 4, "Al 3p": 3, "the rest": 14}}, "structure": {"cell": {"a": 5.351, "c": 22.642}, "sites": [["Ca", "3a", 0, 0, 0], ["Al", "6c", 0, 0, 0.4227], ["Bi", "6c", 0, 0, 0.2188], ["O", "3b", 0, 0, 0.5], ["O", "18f", 0.0102, 0.6483, 0.066]], "relaxed_in": "r²SCAN", "starting_structure": "a guess, made by putting other elements into a structure that a learned potential had relaxed, and scaling its cell"}, "ground_state": {"method": "r²SCAN", "program": "our DFT code", "energy_above_hull_meV_per_atom": 79, "magnetic_order": "none"}, "notes_on_the_results": {"notes": ["The remaining notes are on the crystal's structure and ground state.", "Without spin–orbit coupling, a wide gap in r²SCAN of an oxide of Bi is typically within about 10% of the measured edge of absorption."]}, "run_times": {"this_property": ["Our DFT code, r²SCAN single point with density of states, 2 runs (12 atoms, 6×6×6 k-mesh, 12×12×12 k-mesh for the density of states): 22 to 25 s each on 16 vCPUs (AMD EPYC).", "Of these, the runs added for the analysis of the shells (methods run: r²SCAN) used 5.9 vCPU-minutes.", "Of these, the runs added for the analysis of the band edges (methods run: r²SCAN) used 6.7 vCPU-minutes.", "A calculation may also rest on runs that weren't added for it."]}}